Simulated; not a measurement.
{"title": "Diffusion of Ru through hexagonal VN, as an interstitial", "series": ["Guests in hexagonal VN, between the sites", "Ru in conducting nitrides, between the sites"], "method": "Plane-wave PAW DFT in our DFT code, in a neutral periodic cell of the ideal crystal, of fixed size, at 0 K, with no zero-point energy or spin–orbit coupling. The learned potential PET-OMat-S 1.0 proposed starting structures, and gives none of the values. r²SCAN relaxed them with quicker settings: a 2×2×2 k-mesh, a smearing of 0.2 eV, coarser grids, larger cores for a host's late metals, and plane waves that fade out around 390 eV. r²SCAN's energies are single points at those structures, on a 6×6×6 mesh (interpolated from a coarser one) with that cutoff at 510 eV and a search for lower electronic and magnetic states, and are extrapolated from a smearing of 0.1 eV to none. PBEsol, RPBE and optB86b-vdW gave single points on the coarse mesh, with spin only where r²SCAN has moments and with those structures stretched to each one's own lattice, and take r²SCAN's correction for the mesh. HSE06 did likewise at r²SCAN's lattice, for r²SCAN's lowest form and highest saddle alone, though a hybrid on so coarse a mesh is unreliable in a conductor.", "search": "The potential found 29 forms and tried 139 paths between them. r²SCAN then made 29 relaxations, screened the saddles that could matter by single points, and made 25 climbing-image elastic bands, from bent starts. No saddle's vibrations were calculated. The search lets the guest push out a host atom that stays near, but adds no other defect to the ideal crystal. This is diffusion through the perfect lattice, while in a real film grain boundaries are often much faster.", "definitions": "The migration barrier is the highest saddle of the lowest path found on which the guest can travel without end, over the defect's lowest form. The highest saddle over the guest's own element is the solution energy plus the barrier. The guest comes from hexagonal close-packed Ru. A relaxation volume is by how much the defect would swell the crystal at a fixed shape (which the bulk modulus also assumes), and directions are on the conventional cell's three axes.", "known_errors": "Interstitials' barriers in compounds haven't been checked against measurements. In tests, a final mesh 1.6 times as dense moved 9 barriers by 0.01 eV on average (0.4% of their size, and 0.03 eV at most), and 21 vacancies' formation energies by 0.03 eV on average (1.4% of their size, and 0.13 eV at most). Cells of twice the size moved 14 barriers by 0.09 eV on average (3.0% of their size, and 0.39 eV at most), and 12 vacancies' formation energies by 0.07 eV on average (2.3% of their size, and 0.29 eV at most). VASP in our DFT code's place moved 7 barriers by 0.01 eV on average (0.3% of their size, and 0.02 eV at most), and 4 vacancies' formation energies by 0.01 eV on average (0.3% of their size, and 0.02 eV at most). The search can miss a lower path or form. Of 53 routes that a test searched again, twice as hard and with other potentials, 4 ended with a saddle or a resting form over 0.1 eV lower, and 2 with one that much higher, by up to 23% of the barrier. ", "doubts": ["Some of these results are doubtful; see the notes after them."], "host": {"name": "hexagonal VN", "structure": "WC type", "space_group": "P-6m2 (187)", "r²SCAN lattice constants, Å": [2.728, 2.728, 2.633], "r²SCAN bulk modulus, GPa": 359, "supercell": "128 sites, at least 10.53 Å from their images", "formation energy, eV per atom": {"r²SCAN": -1.35, "PBEsol": -1.38, "RPBE": -0.97, "optB86b-vdW": -1.37}, "r²SCAN mean Bader charges, e": {"V": 1.49, "N": -1.49}, "r²SCAN chemical potentials, in eV from the pure elements'": {"V-rich": {"V": 0.0, "N": -2.71}, "N-rich": {"V": -2.71, "N": 0.0}}}, "values": {"migration barrier, eV": {"r²SCAN": 1.12, "PBEsol": 1.17, "RPBE": 1.01, "optB86b-vdW": 1.11, "HSE06": 1.21}, "solution energy, eV": {"r²SCAN": 12.2, "PBEsol": 12.19, "RPBE": 11.45, "optB86b-vdW": 11.91}, "highest saddle over the guest's own element, eV": {"r²SCAN": 13.33, "PBEsol": 13.36, "RPBE": 12.46, "optB86b-vdW": 13.02}, "directions": "That barrier is for travel along [0 0 1] or any equivalent.", "migration barrier in all three dimensions (an upper bound), eV": {"r²SCAN": 1.19, "PBEsol": 1.34, "RPBE": 1.14, "optB86b-vdW": 1.26}, "with the guest never resting on a host atom's site": {"lowest such form over the lowest of all, eV": {"r²SCAN": 0.4, "PBEsol": 0.81, "RPBE": 0.72, "optB86b-vdW": 0.69}, "migration barrier from that form, eV": {"r²SCAN": 0.8, "PBEsol": 0.53, "RPBE": 0.41, "optB86b-vdW": 0.57}}, "agreement": "r²SCAN, PBEsol, RPBE and optB86b-vdW put the migration barrier from 1.01 to 1.17 eV, a spread of 14% of r²SCAN's value."}, "rates": {"about": "Each is log₁₀ of a rate in s⁻¹, as ν exp(−E/kT) with that functional's energy. ν is 5.2 THz, the frequency in a sine-shaped well of the limiting hop's r²SCAN height, length and mass. That leaves out the entropy and the number of equivalent hops, which can add two or more decades, and an error of 0.1 eV is 0.75 decades at 400 °C.", "one interstitial's passages over the highest saddle": {"100 °C": {"r²SCAN": -2.5, "PBEsol": -3.1, "RPBE": -0.9, "optB86b-vdW": -2.3}, "400 °C": {"r²SCAN": 4.3, "PBEsol": 4.0, "RPBE": 5.2, "optB86b-vdW": 4.4}, "800 °C": {"r²SCAN": 7.4, "PBEsol": 7.2, "RPBE": 8.0, "optB86b-vdW": 7.5}}}, "the lowest form, in r²SCAN": {"form": "The guest is on a site of V, 0.5 Å from its centre. An atom of V (2.1 Å from the guest) lies off the sites, 1.68 Å from an atom of N.", "guest's nearest atoms' distances, Å": {"N": [1.95, 2.0, 2.1, 2.15, 2.35], "V": [2.13, 2.4, 2.48, 2.5]}, "guest's Bader charge, e": 0.53, "guest's Bader volume, Å³": 11.5, "guest's moment, μB": 0.0, "relaxation volume, Å³": 21.9, "atoms around the guest (x y z from it, Å)": "N -0.38 1.47 -1.22; N 1.12 -1.12 -1.22; N -0.36 1.38 1.54; V -0.74 -1.61 1.18; N 1.12 -1.07 1.50; N -1.74 -1.16 -1.07; V 1.03 2.16 0.19; V 2.46 -0.29 0.16; V -0.36 -0.28 -2.46; V -1.71 2.10 0.20; V -0.35 -0.19 2.91; V 1.10 -2.73 0.12; N 2.39 1.30 -1.15; N -2.11 -0.94 1.89; N 2.39 1.30 1.52; V -3.10 -0.32 0.23; V 1.01 2.10 -2.47; V 2.39 -0.28 -2.47; V -1.79 -2.99 0.03"}, "the highest saddle, in r²SCAN": {"on a hop in which": "the guest moves 1.22 Å and an atom of V moves 1.01 Å", "guest's nearest atoms' distances, Å": {"N": [1.81, 2.02, 2.31], "V": [2.03, 2.19]}, "guest's Bader charge, e": 0.17, "guest's Bader volume, Å³": 12.3, "guest's moment, μB": 0.0, "relaxation volume, Å³": 23.3, "atoms around the guest (x y z from it, Å)": "N 0.38 1.70 0.50; N -1.17 -1.57 0.52; V 0.43 -1.50 -1.30; V 0.32 -0.80 2.01; N 1.68 -1.49 0.53; V -1.11 1.94 -0.82; N 0.30 1.06 -2.19; V -2.42 -0.62 -0.79; V 1.70 1.89 -0.83; N -2.42 1.02 0.52; V -1.05 1.85 1.83; N -1.16 -1.44 -2.26; V -2.42 -0.62 1.82; V 1.72 1.82 1.85; V 3.04 -0.59 -0.81; N 3.03 0.99 0.50; N 1.86 -1.35 -2.34; N 0.32 0.96 3.12; N -2.42 1.00 -2.14; V -1.12 -3.14 -0.79"}, "path": {"about": "Energies here are r²SCAN's with the quicker settings, over form A, which is the lowest with the final ones. These hops can be repeated without end, and each round advances the guest by 2.63 Å along [0 0 1] on average.", "forms": {"A": {"energy, eV": 0.0, "form": "The guest is on a site of V, 0.5 Å from its centre. An atom of V (2.1 Å from the guest) lies off the sites, 1.68 Å from an atom of N."}, "B": {"energy, eV": 0.93, "form": "The guest lies off the sites, 1.0 Å from the nearest. Empty or shared sites: N (1.0 Å from the guest), V (1.4 Å from the guest), V (1.4 Å from the guest). An atom of N lies off the sites, 1.76 Å from the guest. An atom of V (2.1 Å from the guest) lies off the sites, 1.84 Å from an atom of N. An atom of V (2.1 Å from the guest) lies off the sites, 1.84 Å from an atom of N."}, "C": {"energy, eV": 0.63, "form": "The guest is on a site of V, 0.55 Å from its centre. Empty or shared site: V (3.2 Å from the guest). An atom of V (2.1 Å from the guest) lies off the sites, 1.76 Å from an atom of N. An atom of V (3.9 Å from the guest) lies off the sites, 1.9 Å from an atom of V."}}, "hops": [{"from": "A", "to": "B", "in which": "the guest moves 1.22 Å and an atom of V moves 1.01 Å", "top, eV": 1.15}, {"from": "B", "to": "A", "in which": "the guest moves 1.22 Å and an atom of V moves 1.01 Å", "top, eV": 1.15}, {"from": "A", "to": "C", "in which": "an atom of V moves 1.2 Å", "top, eV": 0.72}, {"from": "C", "to": "A", "in which": "an atom of V moves 1.2 Å", "top, eV": 0.72}]}, "notes_on_the_results": {"doubts": ["The search stopped with hops still untried that might give a lower path."]}, "run_times": ["r²SCAN relaxation of the perfect supercell, in our DFT code (128 atoms): 50 s on 16 vCPUs (AMD EPYC).", "r²SCAN single points at the full cutoff, on the fine mesh with a search for lower electronic states, and on the coarse mesh, in our DFT code, 5 runs (128 to 129 atoms): 379 to 696 s each on 32 vCPUs (AMD EPYC).", "single points in PBEsol, RPBE, optB86b-vdW, in our DFT code, 2 runs (128 to 129 atoms): 97 to 1,517 s each on 8 vCPUs (AMD EPYC).", "relaxations of a reference crystal or molecule in each functional, in our DFT code, 8 runs (1 to 2 atoms): 8 to 26 s each on 8 vCPUs (AMD EPYC).", "a search for forms and paths with the learned potential PET-OMat-S 1.0, which only proposes structures (129 atoms): 2,251 s on 8 vCPUs (AMD EPYC).", "a stretch of the search for the lowest path, which is many r²SCAN relaxations and elastic bands, in our DFT code, 6 runs (129 atoms): 2,107 to 3,515 s each on 16 vCPUs (AMD EPYC, Intel Xeon).", "single points in HSE06, in our DFT code (129 atoms): 52 s on one H100."]}